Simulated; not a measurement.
{"series": "Adsorption of CF2 on fluorinated crystalline oxides", "what_changes": "the oxide", "about": "These values are gathered from the members' own records, and the series may have further members that aren't given here. A pair of members is compared in the methods that have both. The methods disagree on it if two put it in opposite orders, each by more than any stated margin, and it's otherwise too close to tell if one is within that margin. Signs are counted likewise. A percentage is null where the mean size is within the margin. Agreement between methods doesn't show that they're right.", "quantities": [{"quantity": "adsorption energy, in eV", "methods_and_checks": ["Plane-wave PAW DFT, with one adsorbate in a periodic slab's cell. A learned potential proposed the poses, r²SCAN+rVV10 relaxed the best, and the other functionals took its lowest structure, which they relaxed again on metals and left as it was elsewhere, so another form may be lower in them. Each value is for the lowest structure found in which the adsorbate stays whole, counted from the clean slab and the free adsorbate, and is negative for binding. A member that reacted in every start, or in effect in its lowest structure, is missing. Reactions weren't searched for and no barrier was calculated, so a member with no remark on a lower product may be only metastable too. Members can also differ in their cell, as each one's coverage shows, and unlike surfaces in their slab's thickness and in how fully they're ended."], "members": [{"member": "fluorinated MgO(111), with 13.1 bridging F per nm²", "note": "1.1 per nm²; no bond to the surface; its class is unchecked against measurements", "r²SCAN+rVV10": -0.16, "rev-vdW-DF2": -0.11, "RPBE-D3": -0.12, "HSE06-D3": -0.15, "ωB97M-V": -0.14}, {"member": "fluorinated α-Al₂O₃(0001), with 15.3 bridging F per nm²", "note": "0.7 per nm²; no bond to the surface; its class is unchecked against measurements", "r²SCAN+rVV10": -0.18, "rev-vdW-DF2": -0.12, "RPBE-D3": -0.1, "HSE06-D3": -0.14, "ωB97M-V": -0.16}, {"member": "α-cristobalite SiO₂(101) with 4.9 F per nm²", "note": "0.6 per nm²; no bond to the surface; the search also met a lower product of a reaction, at -0.87 eV in r²SCAN+rVV10; its class is unchecked against measurements", "r²SCAN+rVV10": -0.25, "rev-vdW-DF2": -0.19, "RPBE-D3": -0.14, "HSE06-D3": -0.2, "ωB97M-V": -0.23}, {"member": "fluorinated anatase TiO₂(101), with 5.2 terminal F and 5.2 bridging F per nm²", "note": "0.9 per nm²; C bonded to the surface's Ti at 2.38 Å; the search also met a lower product of a reaction, at -0.67 eV in r²SCAN+rVV10; its class is unchecked against measurements", "r²SCAN+rVV10": -0.31, "rev-vdW-DF2": -0.14, "RPBE-D3": 0.01, "HSE06-D3": -0.11, "ωB97M-V": -0.13}, {"member": "fluorinated wurtzite ZnO(10-10), with 11.9 F per nm²", "note": "0.7 per nm²; C bonded to the surface's O at 1.38 Å, with 1 Zn–O and 1 Zn–F bonds of the slab opened, reaching below the outermost atoms; counted from a metastable form of the clean slab; the search also met a lower product of a reaction, at -2.44 eV in r²SCAN+rVV10; its class is unchecked against measurements", "r²SCAN+rVV10": -2.0, "rev-vdW-DF2": -1.63, "RPBE-D3": -1.15, "HSE06-D3": -1.73, "ωB97M-V": -1.72}, {"member": "fluorinated β-Ga₂O₃(010), with 2.9 terminal F and 8.7 bridging F per nm²", "note": "0.7 per nm²; C bonded to the surface's Ga at 2.04 Å, with 1 Ga–F bond of the slab opened; counted from a metastable form of the clean slab; its class is unchecked against measurements", "r²SCAN+rVV10": -1.88, "rev-vdW-DF2": -1.7, "RPBE-D3": -1.41, "HSE06-D3": -1.76, "ωB97M-V": -1.65}, {"member": "fluorinated rutile GeO₂(110), with 5.6 terminal F and 5.6 bridging F per nm²", "note": "0.9 per nm²; no bond to the surface; the search also met a lower product of a reaction, at -1.38 eV in r²SCAN+rVV10; its class is unchecked against measurements", "r²SCAN+rVV10": -0.29, "rev-vdW-DF2": -0.22, "RPBE-D3": -0.15, "HSE06-D3": -0.21, "ωB97M-V": -0.26}, {"member": "fluorinated bixbyite Y₂O₃(111), with 3.1 bridging F per nm²", "note": "0.5 per nm²; C bonded to the surface's Y at 2.44 Å; the search also met a lower product of a reaction, at -3.30 eV in r²SCAN+rVV10; its class is unchecked against measurements", "r²SCAN+rVV10": -2.36, "rev-vdW-DF2": -2.06, "RPBE-D3": -1.59, "HSE06-D3": -2.25, "ωB97M-V": -2.16}, {"member": "fluorinated monoclinic ZrO₂(-111), with 18.0 F per nm²", "note": "0.8 per nm²; C bonded to the surface's Zr at 2.52 Å; counted from a metastable form of the clean slab; its class is unchecked against measurements", "r²SCAN+rVV10": -0.98, "rev-vdW-DF2": -0.77, "RPBE-D3": -0.48, "HSE06-D3": -0.86, "ωB97M-V": -0.87}, {"member": "fluorinated bixbyite In₂O₃(111), with 3.4 bridging F per nm²", "note": "0.6 per nm²; C bonded to the surface's O at 1.30 Å, with 3 In–O and 2 In–F bonds of the slab opened; on a denser k-mesh than usual; this state may have a partly filled band, so its energy may depend more than usual on the coverage; the search also met a lower product of a reaction, at -2.80 eV in r²SCAN+rVV10; that product may have a partly filled band, so its energy may depend more than usual on the coverage; its class is unchecked against measurements; its own record has a doubt", "r²SCAN+rVV10": -2.65, "rev-vdW-DF2": -2.85, "RPBE-D3": -2.31}, {"member": "fluorinated rutile SnO₂(110), with 4.7 terminal F and 4.7 bridging F per nm²", "note": "0.8 per nm²; C bonded to the surface's Sn at 2.23 Å, with 1 Sn–F bond of the slab opened; the search also met a lower product of a reaction, at -0.96 eV in r²SCAN+rVV10; that product may have a partly filled band, so its energy may depend more than usual on the coverage; its class is unchecked against measurements; its own record has a doubt", "r²SCAN+rVV10": -0.85, "rev-vdW-DF2": -0.69, "RPBE-D3": -0.38, "HSE06-D3": -0.75, "ωB97M-V": -0.57}, {"member": "fluorinated hexagonal La₂O₃(0001), with 15.0 F per nm²", "note": "0.8 per nm²; C bonded to the surface's La at 2.89 Å; counted from a metastable form of the clean slab; its class is unchecked against measurements", "r²SCAN+rVV10": -0.6, "rev-vdW-DF2": -0.47, "RPBE-D3": -0.32, "HSE06-D3": -0.53, "ωB97M-V": -0.53}, {"member": "fluorinated monoclinic HfO₂(-111), with 18.3 F per nm²", "note": "0.8 per nm²; C bonded to the surface's Hf at 2.49 Å; counted from a metastable form of the clean slab; its class is unchecked against measurements", "r²SCAN+rVV10": -1.03, "rev-vdW-DF2": -0.79, "RPBE-D3": -0.49, "HSE06-D3": -0.88, "ωB97M-V": -0.91}], "agreement": {"margin": 0.05, "all methods": {"on_each_member's_sign": {"agree": 12, "disagree": 0, "too_close_to_tell": 1}, "on_each_pair's_order": {"agree": 65, "disagree": 4, "too_close_to_tell": 9}}, "rev-vdW-DF2 against r²SCAN+rVV10": {"on_each_member's_sign": {"agree": 13, "disagree": 0}, "on_each_pair's_order": {"agree": 70, "disagree": 1, "too_close_to_tell": 7}, "mean_difference": 0.138, "mean_absolute_difference_as_percent_of_the_mean_size": 16.2, "mean_absolute_difference_in_changes_between_members_as_percent_of_their_mean_size": 15.5}, "RPBE-D3 against r²SCAN+rVV10": {"on_each_member's_sign": {"agree": 12, "disagree": 0, "too_close_to_tell": 1}, "on_each_pair's_order": {"agree": 66, "disagree": 4, "too_close_to_tell": 8}, "mean_difference": 0.378, "mean_absolute_difference_as_percent_of_the_mean_size": 36.3, "mean_absolute_difference_in_changes_between_members_as_percent_of_their_mean_size": 29.5}, "HSE06-D3 against r²SCAN+rVV10": {"on_each_member's_sign": {"agree": 12, "disagree": 0}, "on_each_pair's_order": {"agree": 57, "disagree": 1, "too_close_to_tell": 8}, "mean_difference": 0.11, "mean_absolute_difference_as_percent_of_the_mean_size": 12.1, "mean_absolute_difference_in_changes_between_members_as_percent_of_their_mean_size": 9.3}, "ωB97M-V against r²SCAN+rVV10": {"on_each_member's_sign": {"agree": 12, "disagree": 0}, "on_each_pair's_order": {"agree": 58, "disagree": 1, "too_close_to_tell": 7}, "mean_difference": 0.13, "mean_absolute_difference_as_percent_of_the_mean_size": 14.3, "mean_absolute_difference_in_changes_between_members_as_percent_of_their_mean_size": 13.6}}}]}